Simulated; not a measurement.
{"property": "nucleation of a metal on a surface: a small cluster, flat against heaped", "metal": "W", "atoms": 6, "substrate": "Ag(111)", "series": ["W clusters on Ag(111), by the number of atoms", "Clusters of 6 atoms on Ag(111), by the metal", "Clusters of 6 W atoms, by the substrate"], "slab": "The slab was cut from the bulk crystal, and its lowest 32 atoms are held. Its cell has 64 atoms.", "method": "Plane-wave PAW DFT, with a dipole correction, a 3×3 k-mesh and 0.15 eV of Gaussian smearing, from which the energies are extrapolated to none. r²SCAN+rVV10 (cutoff 450 eV) chose the structures. RPBE (420 eV) and PBEsol (420 eV) relaxed those again wherever they give a value, with no wider search. Each of these has its own lattice constant. In the DFT code each final energy had a search for lower electronic states with collinear spins, which doesn't try every magnetic order. There is no spin–orbit, zero-point or thermal term, and no vibrations were calculated. The free atom is in each method's lowest state, which needn't be the real atom's.", "search": "The learned potentials PET-MAD-S v1.6.0 and PET-OMat-S v1.0.0 (with D3) relaxed 200 random, grown and altered starts, and any that split or came within 4.3 Å of its periodic image was dropped. r²SCAN+rVV10 at 450 eV on a 2×2 k-mesh shifted off Γ began to relax 16 of their low structures, and went on with 7, of which 5 had the full settings. A potential also chose some of the relaxations' steps, but every structure here ends on DFT's own forces (at most 0.06 eV/Å, or 0.08 in the other relaxed methods).", "definitions": "A cluster is heaped if an atom sits on top of others, or stands over 1.2 Å above one and clearly further from the slab, so an upright one counts. Any other is called flat, and can be tilted, puckered or even three-dimensional. Either may be a saddle. One under which a bond of the slab has parted counts apart, as reacted. Reactions, alloying and defects weren't searched for. But for their difference, the energies are of the lower of flat and heaped, and a positive binding is a gain.", "known_errors": "This method missed our own marks against measurements. In r²SCAN+rVV10, dimers' binding on metals had a median error of 47% (0.09 eV; always guessing the measured median gives 34%), too strong in 6 of 14, with the right sign in 10 of 11 changes over 0.1 eV. Lone atoms' binding, nearly all on metals, had a median error of 26% (0.53 eV; always guessing the measured median gives 15%), too strong in 21 of 26, with the right sign in 48 of 62 changes over 0.1 eV. Whether the flat cluster of six is the lower gave the observed wetting in 50 of 59 pairs, and wrongly said 'wets' in 9 and 'does not wet' in 0, while guessing that metals alone are wetted gets 50. No nitride, silica or passivated face was among these. A search of twice the effort from another seed, on 25 random pairs of this sort, ended over 0.1 eV lower for 8 of 129 structures and as much higher for 1 (by at most 1.2 eV, or 11% of that one's binding against free atoms). It found 6 forms that the first hadn't, and missed 3. With a denser mesh (and a metal one layer thicker) or a wider sheet, the binding per atom of 12 clusters of four against free atoms moved by at most 0.09 eV (2%). Heaped less flat moved by at most 0.11 eV (10% of its mean size), but for one case whose new search missed the lowest heap, by 2.0 eV.", "doubts": ["Some of these results are doubtful; see the notes after them."], "energies_eV": {"heaped less flat, for the whole cluster (positive if flat is lower)": {"r²SCAN+rVV10": -1.06, "RPBE": -1.41, "PBEsol": -0.95}, "binding per atom, against lone adatoms": {"r²SCAN+rVV10": 3.04, "RPBE": 3.18, "PBEsol": 3.58}, "binding of the last atom, against a lone adatom": {"r²SCAN+rVV10": 3.62, "RPBE": 3.84, "PBEsol": 4.23}, "energy per atom over the bulk metal": {"r²SCAN+rVV10": 2.97, "RPBE": 2.62, "PBEsol": 2.81}, "binding per atom, against free atoms": {"r²SCAN+rVV10": 5.39, "RPBE": 5.03, "PBEsol": 6.33}, "binding against two clusters, of 4 and 2 atoms": {"r²SCAN+rVV10": 4.52, "RPBE": 4.56, "PBEsol": 4.52}, "binding against two clusters, of 3 and 3 atoms": {"r²SCAN+rVV10": 3.85, "RPBE": 3.96, "PBEsol": 3.79}}, "agreement_on_the_sign": {"heaped less flat, for the whole cluster (positive if flat is lower)": "all 3 methods agree", "binding per atom, against lone adatoms": "all 3 methods agree"}, "reacted_over_the_lowest_intact_in_r²SCAN+rVV10_eV": -1.74, "structures_in_r²SCAN+rVV10": {"surface_cell_ang": [[11.53, 0.0], [5.77, 9.99]], "flat": {"shape": "planar", "raised_atoms": 0, "distances_between_neighbours_ang": [2.26, 2.26, 2.46, 2.46, 2.48, 2.49, 2.5, 2.77, 2.78], "each_atom's_nearest_in_the_slab_ang": ["Ag 2.78, Ag 2.82, Ag 2.98", "Ag 2.77, Ag 2.85, Ag 3.05", "Ag 2.82, Ag 2.90, Ag 2.93", "Ag 2.85, Ag 2.88, Ag 2.89", "Ag 2.77, Ag 2.82, Ag 3.11", "Ag 2.79, Ag 2.88, Ag 3.00"], "heights_over_the_clean_slab's_highest_atom_but_H_ang": [2.13, 2.25, 2.29, 2.28, 2.3, 2.33], "largest_move_of_a_slab_atom_but_H_ang": 0.2, "bader_charge_e": 1.01, "atoms'_Hirshfeld_moments_muB": [-0.1, 0.5, -0.3, -0.2, 0.2, 0.2], "moment_of_the_cell_muB": 0.4, "work_function_eV": 4.09, "binding_within_the_cluster_lifted_off_and_frozen_eV": 21.12, "binding_of_that_frozen_cluster_to_the_slab_eV": 10.13, "distance_to_its_periodic_image_ang": 6.4, "atoms_from_its_middle_ang": ["W 0.34 0.58 -0.13", "W -0.90 -1.54 -0.01", "W -2.42 0.44 0.02", "W 1.56 -1.91 0.02", "W -1.31 2.41 0.03", "W 2.73 0.03 0.07"], "nearest_slab_atoms_ang": ["Ag -1.31 -0.31 -2.45", "Ag -2.84 2.17 -2.27", "Ag 0.18 2.23 -2.36", "Ag 1.60 -0.42 -2.45", "Ag 3.07 -2.90 -2.18", "Ag 0.14 -2.96 -2.26", "Ag 4.49 -0.40 -2.17", "Ag -4.20 -0.37 -2.16", "Ag 3.00 2.08 -2.11", "Ag -2.69 -2.82 -2.12", "Ag -1.30 4.62 -2.15"]}, "heaped": {"shape": "three-dimensional", "raised_atoms": 2, "distances_between_neighbours_ang": [2.38, 2.41, 2.42, 2.44, 2.44, 2.46, 2.48, 2.49, 2.52, 2.78, 2.88, 2.96], "each_atom's_nearest_in_the_slab_ang": ["Ag 2.80, Ag 2.84, Ag 3.15", "Ag 4.51", "Ag 2.94, Ag 2.94, Ag 2.97", "Ag 2.71, Ag 2.81, Ag 2.85", "Ag 2.76, Ag 2.89, Ag 2.89", "Ag 4.16"], "heights_over_the_clean_slab's_highest_atom_but_H_ang": [2.32, 4.24, 2.44, 2.06, 2.16, 4.07], "largest_move_of_a_slab_atom_but_H_ang": 0.23, "bader_charge_e": 1.07, "atoms'_Hirshfeld_moments_muB": [0.1, 0.2, 0.3, 0.0, 0.1, 0.1], "moment_of_the_cell_muB": 0.6, "work_function_eV": 3.66, "binding_within_the_cluster_lifted_off_and_frozen_eV": 24.23, "binding_of_that_frozen_cluster_to_the_slab_eV": 8.09, "distance_to_its_periodic_image_ang": 8.0, "atoms_from_its_middle_ang": ["W -1.62 -0.72 -0.56", "W 0.09 0.58 1.36", "W 1.70 1.29 -0.44", "W 0.85 -0.96 -0.82", "W -0.69 1.57 -0.72", "W -0.32 -1.76 1.19"], "nearest_slab_atoms_ang": ["Ag 2.17 -1.97 -2.95", "Ag -0.80 3.21 -2.94", "Ag -0.79 -1.95 -2.94", "Ag 0.64 0.65 -3.11", "Ag -2.30 0.66 -2.95", "Ag 2.05 3.11 -2.72", "Ag 3.49 0.58 -2.70", "Ag -3.62 -1.84 -2.72"]}, "reacted": {"shape": "three-dimensional", "distances_between_neighbours_ang": [2.45, 2.46, 2.47, 2.48, 2.49, 2.49, 2.51, 2.53, 2.54, 2.59, 2.6, 2.95], "each_atom's_nearest_in_the_slab_ang": ["Ag 2.86, Ag 2.93", "Ag 4.14", "Ag 2.79, Ag 2.81, Ag 2.83", "Ag 2.67, Ag 2.89", "Ag 2.90, Ag 2.92, Ag 2.94, Ag 2.95, Ag 3.01, Ag 3.03", "Ag 2.70, Ag 3.01"], "heights_over_the_clean_slab's_highest_atom_but_H_ang": [2.34, 3.96, 2.24, 2.13, 0.29, 2.17], "slab_bonds_parted": {"Ag–Ag": 11}, "largest_move_of_a_slab_atom_but_H_ang": 2.94, "bader_charge_e": 1.38, "atoms'_Hirshfeld_moments_muB": [0.0, 0.0, 0.0, 0.0, 0.0, 0.0], "moment_of_the_cell_muB": 0.0, "work_function_eV": 3.79, "distance_to_its_periodic_image_ang": 8.1, "atoms_from_its_middle_ang": ["W -1.58 0.81 0.15", "W 0.10 -0.04 1.77", "W 1.63 -0.90 0.05", "W -0.80 -1.54 -0.06", "W -0.28 0.22 -1.90", "W 0.93 1.45 -0.02"], "nearest_slab_atoms_ang": ["Ag -1.89 -2.30 -2.37", "Ag 1.12 2.86 -2.32", "Ag 2.64 0.33 -2.24", "Ag 1.14 -3.67 0.07", "Ag 1.10 -2.30 -2.36", "Ag -3.22 0.21 -2.10", "Ag -1.73 2.73 -2.05", "Ag 1.10 -0.55 -4.52", "Ag -0.35 1.88 -4.49", "Ag -1.75 -0.54 -4.52"]}}, "lone_adatom": {"binding_against_the_free_atom_eV": {"r²SCAN+rVV10": 2.35, "RPBE": 1.85, "PBEsol": 2.74}, "in_r²SCAN+rVV10": {"each_atom's_nearest_in_the_slab_ang": ["Ag 2.75, Ag 2.75, Ag 2.76"], "heights_over_the_clean_slab's_highest_atom_but_H_ang": [2.12], "largest_move_of_a_slab_atom_but_H_ang": 0.07, "bader_charge_e": 0.25, "atoms'_Hirshfeld_moments_muB": [4.4], "moment_of_the_cell_muB": 5.1, "work_function_eV": 4.18}}, "free_atom's_unpaired_electrons": {"r²SCAN+rVV10": 6.0, "RPBE": 6.0, "PBEsol": 6.0}, "bulk_metal_cohesive_energy_eV": {"r²SCAN+rVV10": 8.35, "RPBE": 7.65, "PBEsol": 9.14}, "clean_slab_in_r²SCAN+rVV10": {"work_function_eV": 4.53}, "other_runs": "Those of the lone adatom, the clean slab and the other references are in this pair's record of two atoms, and each smaller cluster's in its own.", "notes_on_the_results": {"doubts": ["With 3, 5 and 6 W a reacted structure lies lower in r²SCAN+rVV10, so the intact ones that the energies use are only metastable."]}, "run_times": ["search for a cluster's structures on the learned potential PET-MAD-S v1.6.0 (70 atoms): 405 s on 8 vCPUs (Intel Xeon).", "search for a cluster's structures on the learned potential PET-OMat-S v1.0.0 (70 atoms): 267 s on 8 vCPUs (AMD EPYC).", "r²SCAN+rVV10 points of a first look at a cluster (first steps chosen on PET-MAD-S v1.6.0, corrected to them), in the DFT code, 7 runs (70 atoms): 297 to 1,537 s each on 8 vCPUs (AMD EPYC, Intel Xeon).", "r²SCAN+rVV10 points of a first look at a cluster (first steps chosen on PET-OMat-S v1.0.0, corrected to them), in the DFT code, 9 runs (70 atoms): 410 to 4,131 s each on 8 vCPUs (AMD EPYC, Intel Xeon).", "r²SCAN+rVV10 points that relax a cluster (first steps chosen on PET-MAD-S v1.6.0, corrected to them), in the DFT code (70 atoms): 432 s on 8 vCPUs (AMD EPYC).", "r²SCAN+rVV10 points that relax a cluster (first steps chosen on PET-OMat-S v1.0.0, corrected to them), in the DFT code, 3 runs (70 atoms): 639 to 2,647 s each on 8 vCPUs (AMD EPYC 9755, Intel Xeon).", "r²SCAN+rVV10 points that relax a cluster, with the search for lower states (first steps chosen on PET-OMat-S v1.0.0, corrected to them), in the DFT code, 4 runs (70 atoms): 687 to 2,154 s each on 16 vCPUs (AMD EPYC).", "r²SCAN+rVV10 points that relax a cluster, with the search for lower states (first steps chosen on PET-MAD-S v1.6.0, corrected to them), in the DFT code (70 atoms): 992 s on 16 vCPUs (AMD EPYC).", "RPBE points that relax a cluster, with the search for lower states (first steps chosen on PET-OMat-S v1.0.0, corrected to them), in the DFT code, 2 runs (70 atoms): 1,269 to 1,682 s each on 16 vCPUs (AMD EPYC, Intel Xeon).", "PBEsol points that relax a cluster, with the search for lower states (first steps chosen on PET-OMat-S v1.0.0, corrected to them), in the DFT code, 2 runs (70 atoms): 349 to 663 s each on 16 vCPUs (AMD EPYC).", "r²SCAN+rVV10 single points of a cluster lifted off its slab, with the search for lower states, in the DFT code, 2 runs (6 atoms): 329 to 547 s each on 8 vCPUs (AMD EPYC 9755)."]}